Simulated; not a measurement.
{"material": "C2/m Hf₂Te(100) on P2/c ZnWO₄(110)", "family": "metals on semiconductors and insulators", "design": {"substrate": "ZnWO4", "film": "Hf2Te", "fit": 1}, "method": "One abrupt interface between two stoichiometric slabs in vacuum, at 0 K, with the film strained to the substrate. Each crystal was relaxed beforehand in r²SCAN+rVV10 in VASP. The learned potential PET-MAD ranked its faces and endings, and with D3 chose the arrangement, and but for a ferromagnet set the film's thinning and inner displacements and each slab's far face, which DFT holds as they are. r²SCAN+rVV10 in our DFT code (PAW, 480 eV, dipole correction) relaxed up to 6 Å on each side of the interface, and the same atoms of each slab alone, for up to three pairs of endings. The values are those of the pair with the highest work of separation less what its two cuts cost in the potential. Band edges are those of the unstrained bulk crystals in HSE06, plus any spin–orbit shift from r²SCAN in VASP, lined up by the atoms' potentials in each slab's middle, and followed to the interface along any field there.", "check_against_measurements": {"summary": "The barriers were compared with published measurements on 249 pairs, whatever face was measured and with a pair's two barriers related by its measured gap, and were 0.45 eV off for electrons and 0.53 for holes (root mean square), with the largest misses on wide gaps. Their differences between two substrates under one metal beat predicting none, though for electrons only narrowly without the gaps of over 5 eV, but those between two metals on one substrate didn't: they were 0.44 eV off against 0.38, though 70% of those measured at 0.2 eV or more had the right sign. The works were compared with those of 62 pairs, mostly from liquid drops on ceramics or glass and then raised by 28% (the median by which the solid metals' calculated surface energies exceed their liquids' measured surface tensions), and were 0.76 J/m² too high on average, most of all on nitrides, SiC and diamond, and their differences were worse than predicting none (1.04 against 0.54 J/m²). The dipole is unchecked. Where two metals' barriers were calculated to differ by 0.65 eV or more, the measured difference was typically a third of that, so a ranking of metals is the calculation's, and may not hold in real contacts. The 25 electron barriers that were calculated at 0.6 eV or less, with 1.5 eV or more for holes, were 0.5 eV too low on average. About a fifth of the library was added after this comparison: most of its magnets, ordered alloys and semimetals, every crystal of over 24 atoms, and those with Pr, Nd or a noble gas. Eleven electron barriers with those metals, seven of them Cr's, were then 0.77 eV off, or 0.43 without Cr on BN, which was 2.2 eV too low. Three more were stopped unfinished.", "properties": {"electron barrier": {"bar": "missed, with an error in a change of substrate of 0.63 eV, against a bar of 0.40 and 1.31 for predicting no change", "least_change_taken_as_resolved": "0.65 eV"}, "hole barrier": {"bar": "missed, with an error in a change of substrate of 0.80 eV, against a bar of 0.40 and 1.71 for predicting no change", "least_change_taken_as_resolved": "0.8 eV"}}, "failed": {"a barrier's change between two metals on one substrate": "an error of 0.44 eV, against a bar of 0.40 and 0.38 for predicting no change", "work of separation": "an error in a change of 1.04 J/m², against a bar of 0.45 and 0.54 for predicting no change"}}, "warnings": ["Nothing tests whether the two crystals would react, or whether this interface could be grown. Other faces, endings or oxygen contents can give very different values."], "caution": "Some of these results are doubtful; see the notes after them.", "substrate": {"formula": "ZnWO4", "space_group": "P2/c", "lattice_lengths_A": [4.661, 5.689, 4.908], "face": "(110)", "cells_in_the_ending": 1, "outer_planes_before_relaxing": "O, O at 1.1 Å, ZnWO₂ at 1.8 Å, ZnWO₂ at 2.8 Å", "hse06_gap_eV": 4.35, "spin_orbit_coupling_included": true, "bare_ionisation_energy_eV": 9.55, "bare_electron_affinity_eV": 5.2}, "film": {"formula": "Hf2Te", "space_group": "C2/m", "lattice_lengths_A": [15.157, 3.735, 10.036], "face": "(100)", "cells_in_the_ending": 1, "outer_planes_before_relaxing": "Hf₂Te, Te at 0.8 Å, Hf at 2.1 Å, Hf₂ at 2.5 Å", "bare_work_function_eV": 4.12}, "fit": "2 cells of Hf₂Te(100) on 2 of ZnWO₄(110), with [010] along [1-10], in 72.2 Å² and 168 atoms; the film is strained by −1.5% and −2.3% in the plane and +1.2% along its normal", "values": {"electron_barrier_eV": 0.39, "hole_barrier_eV": 3.96, "work_of_separation_J_per_m2": 1.67, "shortest_distance_across_A": 2.08, "interface_dipole_eV": -1.46}, "standard_errors": {}, "definitions": {"electron_barrier_eV": "The substrate's conduction edge less the Fermi level.", "hole_barrier_eV": "The Fermi level less the substrate's valence edge.", "work_of_separation_J_per_m2": "The energy to part the interface into two relaxed slabs, with the film still strained.", "shortest_distance_across_A": "The shortest distance between an atom of the substrate and one of the film.", "interface_dipole_eV": "How far joining raises the film's levels against the substrate's, from where a common vacuum level puts them."}, "search": ["the learned potential PET-MAD, with D3's dispersion, relaxed 32 placings of 2 pairs of endings, and has a work of separation of 1.65 J/m² for this one", "ZnWO₄ ends, before relaxing and in one cell of its face, in O, O at 1.1 Å, ZnWO₂ at 1.8 Å, ZnWO₂ at 2.8 Å", "Hf₂Te ends, before relaxing and in one cell of its face, in Hf₂Te, Te at 0.8 Å, Hf at 2.1 Å, Hf₂ at 2.5 Å"], "other_endings": ["in the same DFT with ZnWO₄ ending in ZnWO₂, O₂ at 0.8 Å, O₂ at 2.0 Å, ZnWO₂ at 2.7 Å, which ranks 0.20 J/m² behind: electron barrier 0.29 eV, hole barrier 4.05 eV, dipole −1.14 eV and work of separation 1.53 J/m²"], "bonding": "shortest distance across 2.08 Å (Hf–O, the film's atom first); contacts within 1.17 times their covalent radii and 0.7 Å of both atoms' shortest: Hf–O 8.3 per nm² at 2.08–2.22 Å, Hf–Zn 1.4 per nm² at 2.77 Å", "structure": {"cell_A": [[-0.039, 7.354, 0.0], [-9.817, 0.0, 0.0], [0.0, 0.0, 48.0]], "symbols": "O O W Zn O O O O Zn W O O O O W Zn O O O O Zn W O O O O W Zn O O O O Zn W O O O O W Zn O O O O Zn W O O O O W Zn O O O O Zn W O O O O W Zn O O O O Zn W O O O O W Zn O O O O Zn W O O O O W Zn O O O O Zn W O O O O W Zn O O O O Zn W O O O O W Zn O O O O Zn W O O Te Hf Hf Te Hf Hf Hf Hf Te Hf Hf Te Te Hf Hf Te Hf Hf Hf Hf Te Hf Hf Te Te Hf Hf Te Hf Hf Hf Hf Te Hf Hf Te Te Hf Hf Te Hf Hf Hf Hf Te Hf Hf Te", "substrate_atoms": 120, "positions_from_the_learned_potential_A": [[-4.18, 0.32, 7.43], [-2.01, 6.49, 8.66], [-3.49, 0.09, 8.96], [-3.48, 3.78, 9.54], [-2.82, 1.82, 9.31], [-4.38, 5.5, 9.34], [-0.16, 0.37, 10.14], [-1.68, 4.18, 10.14], [-1.21, 2.01, 10.51], [-1.09, 5.89, 10.43], [-2.6, 6.78, 11.05], [-4.38, 3.03, 11.16], [-0.36, 5.7, 12.07], [-2.08, 1.99, 12.29], [-3.63, 2.97, 12.81], [-3.61, 6.64, 12.75], [-2.86, 4.57, 12.99], [-4.53, 1.06, 13.05], [-0.27, 3.28, 13.85], [-1.95, 7.1, 13.88], [-1.19, 5.06, 14.08], [-1.17, 1.37, 14.1], [-2.72, 2.35, 14.61], [-4.4, 6.03, 14.76], [-0.43, 1.26, 15.73], [-2.11, 4.94, 15.88], [-3.66, 5.93, 16.39], [-3.64, 2.23, 16.4], [-2.88, 0.19, 16.61], [-4.56, 4.02, 16.64], [-0.31, 6.23, 17.45], [-1.95, 2.7, 17.48], [-1.19, 0.66, 17.69], [-1.21, 4.32, 17.71], [-2.76, 5.3, 18.21], [-4.4, 1.63, 18.36], [-0.47, 4.22, 19.34], [-2.11, 0.54, 19.49], [-3.66, 1.53, 19.99], [-3.68, 5.18, 20.01], [-2.92, 3.15, 20.21], [-4.6, 6.97, 20.25], [-0.29, 1.84, 21.08], [-2.01, 5.64, 21.12], [-1.22, 3.64, 21.18], [-1.25, 7.26, 21.29], [-2.75, 0.92, 21.79], [-4.47, 4.64, 22.02], [-0.55, 7.17, 22.93], [-2.13, 3.56, 23.13], [-3.8, 4.51, 23.67], [-3.74, 0.78, 23.41], [-3.07, 6.13, 24.02], [-4.65, 2.58, 23.71], [-0.28, 4.5, 25.22], [-2.22, 1.2, 24.63], [-1.9, 6.72, 25.55], [-1.4, 2.82, 24.71], [-2.97, 3.78, 25.45], [-1.3, 2.53, 26.7], [-9.08, 0.32, 7.43], [-6.92, 6.49, 8.66], [-8.4, 0.09, 8.96], [-8.39, 3.78, 9.54], [-7.72, 1.82, 9.31], [-9.29, 5.5, 9.34], [-5.07, 0.37, 10.14], [-6.59, 4.18, 10.14], [-6.12, 2.01, 10.51], [-6.0, 5.89, 10.43], [-7.51, 6.78, 11.05], [-9.28, 3.03, 11.16], [-5.27, 5.7, 12.07], [-6.99, 1.99, 12.29], [-8.53, 2.97, 12.81], [-8.52, 6.64, 12.75], [-7.77, 4.57, 12.99], [-9.44, 1.06, 13.05], [-5.17, 3.28, 13.85], [-6.86, 7.1, 13.88], [-6.1, 5.06, 14.08], [-6.08, 1.37, 14.1], [-7.63, 2.35, 14.61], [-9.31, 6.03, 14.76], [-5.34, 1.26, 15.73], [-7.02, 4.94, 15.88], [-8.57, 5.93, 16.39], [-8.55, 2.23, 16.4], [-7.79, 0.19, 16.61], [-9.47, 4.02, 16.64], [-5.21, 6.23, 17.45], [-6.86, 2.7, 17.48], [-6.1, 0.66, 17.69], [-6.12, 4.32, 17.71], [-7.67, 5.3, 18.21], [-9.31, 1.63, 18.36], [-5.37, 4.22, 19.34], [-7.02, 0.54, 19.49], [-8.57, 1.53, 19.99], [-8.59, 5.18, 20.01], [-7.83, 3.15, 20.21], [-9.51, 6.97, 20.25], [-5.22, 1.83, 21.07], [-6.95, 5.66, 21.13], [-6.14, 3.63, 21.25], [-6.17, 7.27, 21.24], [-7.66, 0.9, 21.83], [-9.48, 4.47, 22.26], [-5.44, 7.17, 22.93], [-7.12, 3.47, 23.11], [-8.67, 4.33, 23.83], [-8.64, 0.65, 23.51], [-8.1, 6.06, 24.03], [-9.49, 2.36, 24.06], [-5.34, 4.83, 24.71], [-6.92, 1.08, 24.77], [-6.31, 6.52, 24.61], [-6.16, 2.75, 24.85], [-7.55, 3.77, 25.46], [-5.12, 2.54, 26.3], [-4.46, 6.27, 40.57], [-2.21, 0.76, 40.44], [-9.77, 6.28, 40.21], [-7.56, 0.77, 39.8], [-5.04, 0.75, 38.42], [-2.57, 6.27, 38.04], [-0.25, 0.76, 37.89], [-7.61, 6.28, 37.54], [-5.06, 6.27, 36.18], [-2.93, 0.75, 35.49], [-0.64, 6.28, 35.48], [-8.18, 0.76, 35.39], [-4.45, 4.45, 32.89], [-2.21, 6.29, 32.8], [-9.69, 4.47, 32.79], [-7.6, 6.3, 32.14], [-5.05, 6.28, 30.79], [-2.6, 4.33, 30.26], [-0.35, 6.28, 30.22], [-7.61, 0.73, 29.92], [-5.08, 0.73, 28.57], [-2.94, 6.28, 28.07], [-0.67, 0.84, 27.82], [-8.25, 6.33, 27.66], [-4.44, 2.59, 40.57], [-2.23, 4.43, 40.44], [-9.75, 2.6, 40.21], [-7.58, 4.45, 39.8], [-5.06, 4.43, 38.42], [-2.55, 2.6, 38.04], [-0.26, 4.44, 37.89], [-7.59, 2.61, 37.54], [-5.04, 2.59, 36.18], [-2.95, 4.42, 35.49], [-0.62, 2.61, 35.48], [-8.2, 4.44, 35.39], [-4.43, 0.78, 32.89], [-2.19, 2.61, 32.8], [-9.67, 0.79, 32.79], [-7.58, 2.63, 32.1], [-5.1, 2.64, 30.73], [-2.56, 0.9, 30.29], [-0.22, 2.64, 30.33], [-7.64, 4.52, 29.9], [-5.16, 4.55, 28.53], [-3.3, 2.73, 27.38], [-0.6, 4.45, 27.51], [-8.23, 2.61, 27.92]], "relaxed_positions_A": [[-4.18, 0.32, 7.43], [-2.01, 6.49, 8.66], [-3.49, 0.09, 8.96], [-3.48, 3.78, 9.54], [-2.82, 1.82, 9.31], [-4.38, 5.5, 9.34], [-0.16, 0.37, 10.14], [-1.68, 4.18, 10.14], [-1.21, 2.01, 10.51], [-1.09, 5.89, 10.43], [-2.6, 6.78, 11.05], [-4.38, 3.03, 11.16], [-0.36, 5.7, 12.07], [-2.08, 1.99, 12.29], [-3.63, 2.97, 12.81], [-3.61, 6.64, 12.75], [-2.86, 4.57, 12.99], [-4.53, 1.06, 13.05], [-0.27, 3.28, 13.85], [-1.95, 7.1, 13.88], [-1.19, 5.06, 14.08], [-1.17, 1.37, 14.1], [-2.72, 2.35, 14.61], [-4.4, 6.03, 14.76], [-0.43, 1.26, 15.73], [-2.11, 4.94, 15.88], [-3.66, 5.93, 16.39], [-3.64, 2.23, 16.4], [-2.88, 0.19, 16.61], [-4.56, 4.02, 16.64], [-0.31, 6.23, 17.45], [-1.95, 2.7, 17.48], [-1.19, 0.66, 17.69], [-1.21, 4.32, 17.71], [-2.76, 5.3, 18.21], [-4.4, 1.63, 18.36], [-0.47, 4.22, 19.34], [-2.11, 0.54, 19.49], [-3.66, 1.53, 19.99], [-3.68, 5.18, 20.01], [-2.92, 3.15, 20.21], [-4.6, 6.97, 20.25], [-0.29, 1.83, 21.07], [-2.01, 5.64, 21.07], [-1.21, 3.64, 21.23], [-1.25, 7.25, 21.3], [-2.75, 0.92, 21.78], [-4.45, 4.65, 22.03], [-0.57, 7.11, 22.92], [-2.12, 3.64, 23.1], [-3.81, 4.57, 23.72], [-3.67, 0.87, 23.48], [-3.09, 6.19, 24.05], [-4.65, 2.6, 23.69], [-0.26, 4.58, 25.37], [-2.07, 1.29, 24.57], [-1.95, 6.95, 25.6], [-1.25, 3.0, 24.63], [-2.98, 3.81, 25.4], [-1.29, 2.66, 26.7], [-9.08, 0.32, 7.43], [-6.92, 6.49, 8.66], [-8.4, 0.09, 8.96], [-8.39, 3.78, 9.54], [-7.72, 1.82, 9.31], [-9.29, 5.5, 9.34], [-5.07, 0.37, 10.14], [-6.59, 4.18, 10.14], [-6.12, 2.01, 10.51], [-6.0, 5.89, 10.43], [-7.51, 6.78, 11.05], [-9.28, 3.03, 11.16], [-5.27, 5.7, 12.07], [-6.99, 1.99, 12.29], [-8.53, 2.97, 12.81], [-8.52, 6.64, 12.75], [-7.77, 4.57, 12.99], [-9.44, 1.06, 13.05], [-5.17, 3.28, 13.85], [-6.86, 7.1, 13.88], [-6.1, 5.06, 14.08], [-6.08, 1.37, 14.1], [-7.63, 2.35, 14.61], [-9.31, 6.03, 14.76], [-5.34, 1.26, 15.73], [-7.02, 4.94, 15.88], [-8.57, 5.93, 16.39], [-8.55, 2.23, 16.4], [-7.79, 0.19, 16.61], [-9.47, 4.02, 16.64], [-5.21, 6.23, 17.45], [-6.86, 2.7, 17.48], [-6.1, 0.66, 17.69], [-6.12, 4.32, 17.71], [-7.67, 5.3, 18.21], [-9.31, 1.63, 18.36], [-5.37, 4.22, 19.34], [-7.02, 0.54, 19.49], [-8.57, 1.53, 19.99], [-8.59, 5.18, 20.01], [-7.83, 3.15, 20.21], [-9.51, 6.97, 20.25], [-5.22, 1.83, 21.05], [-6.91, 5.65, 21.12], [-6.15, 3.61, 21.39], [-6.16, 7.26, 21.29], [-7.67, 0.87, 21.82], [-9.4, 4.45, 22.15], [-5.41, 7.19, 22.94], [-7.1, 3.37, 23.12], [-8.81, 4.21, 23.84], [-8.63, 0.51, 23.58], [-8.15, 6.0, 24.03], [-9.38, 2.22, 24.19], [-5.34, 4.85, 24.72], [-6.86, 1.02, 24.82], [-6.4, 6.45, 24.65], [-6.2, 2.71, 24.81], [-7.57, 3.74, 25.45], [-5.13, 2.59, 26.27], [-4.4, 6.36, 40.62], [-2.15, 0.85, 40.49], [-9.72, 6.37, 40.26], [-7.5, 0.86, 39.84], [-4.99, 0.85, 38.47], [-2.52, 6.37, 38.09], [-0.19, 0.86, 37.94], [-7.55, 6.38, 37.59], [-5.01, 6.36, 36.22], [-2.88, 0.84, 35.54], [-0.58, 6.38, 35.53], [-8.12, 0.86, 35.44], [-4.39, 4.55, 32.94], [-2.15, 6.38, 32.85], [-9.64, 4.56, 32.84], [-7.53, 6.39, 32.25], [-5.03, 6.37, 30.83], [-2.54, 4.42, 30.3], [-0.32, 6.41, 30.26], [-7.55, 0.76, 29.99], [-5.05, 0.84, 28.62], [-2.93, 6.4, 28.13], [-0.68, 1.0, 27.86], [-8.29, 6.47, 27.68], [-4.38, 2.69, 40.62], [-2.17, 4.53, 40.49], [-9.7, 2.7, 40.26], [-7.52, 4.54, 39.84], [-5.01, 4.52, 38.47], [-2.5, 2.69, 38.09], [-0.21, 4.54, 37.94], [-7.53, 2.7, 37.59], [-4.99, 2.69, 36.22], [-2.9, 4.52, 35.54], [-0.56, 2.7, 35.53], [-8.14, 4.54, 35.44], [-4.37, 0.87, 32.94], [-2.13, 2.71, 32.85], [-9.62, 0.89, 32.84], [-7.53, 2.73, 32.17], [-5.07, 2.75, 30.78], [-2.53, 1.02, 30.33], [-0.15, 2.71, 30.4], [-7.59, 4.69, 29.95], [-5.12, 4.63, 28.55], [-3.32, 2.8, 27.26], [-0.62, 4.53, 27.56], [-8.19, 2.71, 27.99]], "largest_force_eV_per_A": 0.057}, "notes_on_the_results": {"known_limit": "An outer plane is only partly filled on ZnWO₄(110) (which keeps O of a plane of O₂). Such a face's bare levels may be far from a real surface's, and so may the line-up where the crystals hardly bond. The crystals have begun to react or mix, which the values include, where atoms have lost at least half of their shortest bonds to their own crystal and are bonded to the other: 1 Zn of ZnWO₄ (from O to Hf). Against measurements of liquid metals on crystals with a gap, this method's works of separation did worse than predicting no change. They are those of ideal, clean faces, and can be many times the measured ones, above all on diamond, SiC and nitrides. Where a line on other endings gives only their values, their warnings weren't printed. Such an ending may have a field, charge in its bands, next to no gap or rearranged atoms, as about half of those in a test of junctions did."}, "run_times": ["structure search with the learned potential PET-MAD and D3 (168 atoms): 581 s on 16 vCPUs (AMD EPYC).", "r²SCAN+rVV10 potentials and edges of a bulk crystal in our DFT code (12 atoms): 11 s on 16 vCPUs (Intel Xeon).", "HSE06 band edges of a bulk crystal in our DFT code (12 atoms): 9 s on 16 vCPUs (AMD EPYC).", "r²SCAN+rVV10 relaxation of a slab in our DFT code, 5 runs (48 to 168 atoms): 61 to 689 s each on 16 vCPUs (AMD EPYC).", "r²SCAN+rVV10 single point of a slab in our DFT code, 5 runs (48 to 168 atoms): 99 to 1,111 s each on 16 vCPUs (AMD EPYC, Intel Xeon)."]}